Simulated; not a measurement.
{"formula": "RuW2Se4", "space_group": "P-1", "property": "elastic stiffness", "method": {"name": "r²SCAN, from the stresses under strains of about 1% with the atoms relaxed, at 0 K", "program": "dft", "known_error": "In our tests of r²SCAN on semiconductors and insulators without moments, the bulk modulus was typically 6% from the measured one (167 crystals), and the shear modulus 4%, mostly too high (57)."}, "notes": ["The constants are the independent ones, in Voigt's notation, with x along a and y in the plane of a and b.", "The first three moduli are a polycrystal's, as Hill's means of Reuss's and Voigt's bounds, and they give the sound speeds and the Debye temperature. The hydrostatic bulk modulus is a single crystal's, in the limit of zero pressure. The minimum conductivity is Cahill's estimate of what vibrations alone would carry in the same solid fully disordered, at high temperature, and isn't the crystal's.", "An elastically stable crystal can still have unstable vibrations.", "The values leave out spin–orbit coupling."], "caution": "Some of these results are doubtful; see the notes after them.", "structure": {"cell": {"a": 6.695, "b": 6.688, "c": 6.844, "alpha": 94.29, "beta": 92.15, "gamma": 94.02}, "sites": [["Ru", "2i", 0.0899, 0.4492, 0.2634], ["W", "2i", 0.0418, 0.2358, 0.9101], ["W", "2i", 0.2633, 0.5847, 0.9485], ["Se", "2i", 0.1276, 0.8717, 0.7701], ["Se", "2i", 0.217, 0.3774, 0.6194], ["Se", "2i", 0.2881, 0.7789, 0.2833], ["Se", "2i", 0.3703, 0.2677, 0.1213]], "relaxed_in": "r²SCAN", "starting_structure": "a guess, made by putting other elements into another crystal's structure, and relaxing or resizing it with learned potentials"}, "values": {"bulk_modulus_GPa": 50.1, "shear_modulus_GPa": 33.1, "young_modulus_GPa": 81.3, "poisson_ratio": 0.23, "elastically_stable": true, "elastic_constants_GPa": {"C11": 141, "C12": 12.8, "C13": 4.3, "C22": 138, "C23": 7.5, "C33": 126, "C44": 21.2, "C55": 19.0, "C66": 23.9, "C14": 3.0, "C15": -3.2, "C16": 0.5, "C24": 1.5, "C25": 1.2, "C26": -6.9, "C34": -11.6, "C35": 4.0, "C36": 1.2, "C45": 0.3, "C46": 0.0, "C56": -0.5}, "density_g_per_cm3": 8.56, "hydrostatic_bulk_modulus_GPa": 49.8, "bulk_modulus_bounds_GPa": [49.8, 50.5], "shear_modulus_bounds_GPa": [27.9, 38.2], "universal_anisotropy_index": 1.9, "bulk_over_shear_modulus": 1.52, "young_moduli_along_x_y_z_GPa": [139, 134, 118], "linear_compressibilities_along_x_y_z_per_TPa": [6.19, 6.28, 7.63], "longitudinal_sound_speed_km_per_s": 3.32, "transverse_sound_speed_km_per_s": 1.97, "mean_sound_speed_km_per_s": 2.18, "debye_temperature_K": 232, "minimum_lattice_thermal_conductivity_W_per_m_K": 0.52}, "ground_state": {"method": "r²SCAN", "program": "dft", "energy_above_hull_meV_per_atom": 0, "magnetic_order": "none"}, "notes_on_the_results": {"notes": ["The crystal is so anisotropic that its polycrystal's shear modulus, and what follows from that, is only a rough guide.", "The remaining notes are on the crystal's structure and ground state.", "At its size, the gap in r²SCAN is typically 20 to 40% too narrow, by our tests, and can be under half the real one."]}, "run_times": {"this_property": ["r²SCAN relaxation in a fixed cell for the elastic constants, 13 runs (14 atoms, 168 k-points): from 38 s (3 steps) to 74 s (6 steps) on 16 vCPUs (AMD EPYC), summing to 12 min."]}}